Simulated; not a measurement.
{"formula": "ZrNi12In3", "space_group": "P4/mmm", "property": "Bader charges", "method": {"name": "r²SCAN, with Bader's analysis of the density", "program": "our DFT code", "known_error": "In our tests on over 100 crystals, our DFT code's and VASP's mean charges of an element differed by 0.01 e in the median, and by about 0.3 e at most, in perchlorates, where our DFT code's match a calculation with all the electrons."}, "notes": ["Sites are numbered by element in the order of the structure's list, and are given only where an element's atoms differ by 0.05 e or more.", "A Bader charge is not an oxidation state: in a salt it's usually smaller, and in an alloy it also counts how the atoms share the space.", "Our own script averages the atoms' charges, and gives any maximum of the density on a bond between two like atoms of a non-metal or metalloid to those atoms.", "Electrons between the atoms, as in an electride, count as an atom's unless the density has a maximum there."], "caution": "The crystal's structure or ground state is in some doubt; see the notes after the results.", "structure": {"cell": {"a": 3.709, "c": 14.741}, "sites": [["Zr", "1a", 0, 0, 0], ["Ni", "1c", 0.5, 0.5, 0], ["Ni", "1d", 0.5, 0.5, 0.5], ["Ni", "2h", 0.5, 0.5, 0.2506], ["Ni", "4i", 0, 0.5, 0.1254], ["Ni", "4i", 0, 0.5, 0.375], ["In", "1b", 0, 0, 0.5], ["In", "2g", 0, 0, 0.2506]], "relaxed_in": "r²SCAN", "starting_structure": "a guess, made by putting other elements into a structure that a learned potential had relaxed, and scaling its cell"}, "values": {"mean_charges_e": {"Zr": 1.57, "Ni": -0.27, "In": 0.54}, "charges_of_unlike_sites_e": {"Ni1": -0.49, "Ni2": -0.17, "Ni3": -0.18, "Ni4": -0.36, "Ni5": -0.18}, "mean_basin_volumes_Å3": {"Zr": 11.9, "Ni": 12.4, "In": 14.1}}, "ground_state": {"method": "r²SCAN", "program": "our DFT code", "energy_above_hull_meV_per_atom": 58, "magnetic_order": "ferromagnetic", "kind_of_order_is_decided_in_this_method": false}, "notes_on_the_results": {"notes": ["The remaining notes are on the crystal's structure and ground state.", "The magnetic order is undecided, since the lowest states are too close to rank with confidence. DFT often gives a metal weak moments that the real one lacks, so this one's may not be real."]}, "run_times": {"this_property": ["Our DFT code, r²SCAN single point with Bader charges (16 atoms, 1,296 k-points, spin-polarised): 2.5 min on 16 vCPUs (Intel Xeon)."]}}